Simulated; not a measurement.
{"series": "Single impacts of an atom at 5 eV on bare Cu(111), along the normal, aimed at a point 0.1 Å from the highest Cu atom", "what_changes": "the projectile", "about": "These values are gathered from the members' own records, and the series may have further members that aren't given here. A pair of members is compared in the methods that have both. The methods disagree on it if two put it in opposite orders, each by more than any stated margin, and it's otherwise too close to tell if one is within that margin. Signs are counted likewise. A percentage is null where the mean size is within the margin. Agreement between methods doesn't show that they're right.", "quantities": [{"quantity": "the share of its energy that the projectile takes away, in %", "methods_and_checks": ["Each value is from one trajectory of a neutral atom into a slab at rest, by Born–Oppenheimer dynamics in VASP in the functional that is named. It hasn't been checked against measurements. The periodic cells are small, which can change what leaves and the damage. Such cells were tested against much larger ones with Ar, on a learned potential. Where either cell lost an atom off its top, both lost as many in about 70%. The counts of broken bonds differed by 28% of their mean. Bonds are judged by distance."], "members": [{"member": "H", "note": "In r²SCAN: The H is reflected, and keeps 4.69 eV (93.8% of its energy). Nothing else leaves within 75 fs. No bond is left broken or new. The share leaves out the H's loss to the metal's electrons, which may well be the larger. Its own record lists a doubt.", "r²SCAN": 93.8}, {"member": "O", "note": "Nothing else leaves within 136 fs. No bond is left broken or new. Its own record lists a doubt."}, {"member": "F", "note": "In r²SCAN: The F is reflected, but skims along the surface with 0.23 eV, and its motion along the normal is 0.05 eV short of getting away. It was taken out before it met the surface again, so its fate is open. Nothing else leaves within 131 fs. No bond is left broken or new. Its own record lists a doubt."}, {"member": "Cl", "note": "In r²SCAN: The Cl stays, and once relaxed lies 1.9 Å above the host's top, bonded to 3 Cu (2.39 Å). Nothing leaves within 319 fs. Once relaxed, the slab's remaining atoms are within 0.2 Å of their places, and no bond between them is broken or new. Its own record lists a doubt.", "r²SCAN": 0.0}]}, {"quantity": "the projectile's greatest depth beneath the host's highest atom, in Å", "methods_and_checks": ["Each value is from one trajectory of a neutral atom into a slab at rest, by Born–Oppenheimer dynamics in VASP in the functional that is named. It hasn't been checked against measurements."], "members": [{"member": "H", "note": "Its own record lists a doubt.", "r²SCAN": -0.9}, {"member": "O", "note": "Its own record lists a doubt.", "r²SCAN": -1.26}, {"member": "F", "note": "Its own record lists a doubt.", "r²SCAN": -1.26}, {"member": "Cl", "note": "Its own record lists a doubt.", "r²SCAN": -1.49}]}, {"quantity": "the greatest kinetic energy of any of the slab's atoms, in eV", "methods_and_checks": ["Each value is from one trajectory of a neutral atom into a slab at rest, by Born–Oppenheimer dynamics in VASP in the functional that is named. It hasn't been checked against measurements."], "members": [{"member": "H", "note": "Its own record lists a doubt.", "r²SCAN": 0.35}, {"member": "O", "note": "Its own record lists a doubt.", "r²SCAN": 4.05}, {"member": "F", "note": "Its own record lists a doubt.", "r²SCAN": 5.02}, {"member": "Cl", "note": "Its own record lists a doubt.", "r²SCAN": 5.92}]}, {"quantity": "the potential energy at the step with the greatest force on the projectile, in eV", "methods_and_checks": ["Single points in VASP on structures from one r²SCAN trajectory for each member, counted from the slab at rest and the projectile far away. All the methods share those structures, and what an impact leaves is partly chance, so their agreement doesn't make a jump between members a trend. No such energy has been checked against a measurement."], "members": [{"member": "H", "note": "Its own record lists a doubt.", "r²SCAN": 4.73, "r²SCAN+rVV10": 4.7, "PBEsol": 4.66, "RPBE": 5.12}, {"member": "O", "note": "Its own record lists a doubt.", "r²SCAN": 3.84, "r²SCAN+rVV10": 3.74, "PBEsol": 3.04, "RPBE": 4.26}, {"member": "F", "note": "Its own record lists a doubt.", "r²SCAN": 3.44, "r²SCAN+rVV10": 3.35, "PBEsol": 2.92, "RPBE": 4.07}, {"member": "Cl", "note": "Its own record lists a doubt.", "r²SCAN": 2.65, "r²SCAN+rVV10": 2.46, "PBEsol": 2.25, "RPBE": 3.48}], "agreement": {"margin": 0.2, "all methods": {"on_each_member's_sign": {"agree": 4, "disagree": 0}, "on_each_pair's_order": {"agree": 5, "disagree": 0, "too_close_to_tell": 1}}, "r²SCAN+rVV10 against r²SCAN": {"on_each_member's_sign": {"agree": 4, "disagree": 0}, "on_each_pair's_order": {"agree": 6, "disagree": 0}, "mean_difference": -0.102, "mean_absolute_difference_as_percent_of_the_mean_size": 2.8, "mean_absolute_difference_in_changes_between_members_as_percent_of_their_mean_size": 7.4}, "PBEsol against r²SCAN": {"on_each_member's_sign": {"agree": 4, "disagree": 0}, "on_each_pair's_order": {"agree": 5, "disagree": 0, "too_close_to_tell": 1}, "mean_difference": -0.448, "mean_absolute_difference_as_percent_of_the_mean_size": 12.2, "mean_absolute_difference_in_changes_between_members_as_percent_of_their_mean_size": 34.8}, "RPBE against r²SCAN": {"on_each_member's_sign": {"agree": 4, "disagree": 0}, "on_each_pair's_order": {"agree": 5, "disagree": 0, "too_close_to_tell": 1}, "mean_difference": 0.568, "mean_absolute_difference_as_percent_of_the_mean_size": 15.5, "mean_absolute_difference_in_changes_between_members_as_percent_of_their_mean_size": 23.0}}}]}